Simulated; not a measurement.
{"subject": "Diffusion of Al along the Σ17 (410)[001] symmetric tilt boundary of Cu (fcc)", "series": ["Solutes and the host's own atoms diffusing along the Σ17 (410)[001] symmetric tilt boundary of Cu (fcc), in which the moving element changes", "Diffusion of Al along grain boundaries of Cu (fcc), in which the boundary changes", "Diffusion of Al along the Σ17 (410)[001] symmetric tilt boundary of metals, in which the host changes"], "method": "Plane-wave PAW r²SCAN, at a cutoff of 450 eV, with no spin–orbit coupling, zero-point energy, tunnelling or entropy. The periodic cell has 162 sites and one defect, 9.1 Å from its images. Its size is fixed, as are the atoms at its second boundary, 12.0 Å away. The perfect crystal's cell has 108 sites, and meshes that are about as dense. A learned potential proposed the defect's forms and the hops between them, some of several atoms at once, within about 4.5 Å of the boundary. An optimiser of ours then relaxed on r²SCAN's forces the forms that might be lowest, and the forms and saddles of the lowest routes, aiming at 0.03 eV/Å, on 4 k-points and with a Gaussian smearing of 0.25 eV. Those runs had no spin. It passed by those of the host's hops that the potential, corrected by the case's DFT results, put about 0.3 eV or more under their route's top. Each relaxed hop was traced from end to end, in steps that move no atom by more than about 1 Å, so a short one may have no points but its ends and its top. No frequencies were calculated. Each energy is a single point on 32 k-points, with a search for lower electronic states, extrapolated from a smearing of 0.15 eV. There the program solves a few k-points and interpolates to the rest, and the search's trials take a coarser mesh. The other methods are such single points on r²SCAN's deciding structures, on 32 k-points, scaled to their own volume of Cu: PBEsol (360 eV, lengths × 0.9964) and RPBE (360 eV, lengths × 1.0269). Lengths, charges and moments are r²SCAN's. A route is a chain of hops that carries Al on without end, at least partly along the named direction, and its migration barrier is its highest point over that defect's lowest form. A guest and its vacancy or extra atom travel together, within about half the cell's width, so routes on which they part are left out. Each activation energy counts from the lowest state in its own cell, so where the boundary binds the mover it can have a higher one than the crystal and still carry more. An activation energy adds the cost of forming that defect from the lowest state of Al in the same cell, with the host's atoms taken from or given to the perfect crystal.", "known_errors": "In random cases without a gap, a second search, twice as hard and on another potential, changed the easiest direction's value by 0.03 eV on average (2% of the mean value), and by over 0.1 eV in 4 of 32, and the other direction's by 0.02 eV on average (1% of the mean value), and by over 0.1 eV in 3 of 32. In tests, mostly of metals' grain boundaries, a new search in a cell of about twice the area changed the easiest direction's value by 0.15 eV on average (8% of the mean value), and by over 0.1 eV in 7 of 12, and the other direction's by 0.13 eV on average (6% of the mean value), and by over 0.1 eV in 3 of 11. One ordered boundary or interface at 0 K isn't a real one, which is more disordered and has many routes.", "lab_check": "This sort missed its lab check, of activation energies in metals. Differences between guests in one metal were off by 0.41 eV, or 148% of their measured size. Differences between metals' self-diffusion were off by 0.50 eV, or 54% of their measured size. Most guests' measurements are of the triple product, which includes segregation, and were compared with the route's top over the guest in the perfect crystal. The median of three of our higher-energy boundaries stood for a polycrystal. Each was taken in its easiest direction, though a real polycrystal needs the harder ones too.", "clean_boundary": {"method": "r²SCAN", "crystal": "fcc", "sigma": 17, "disorientation_deg": 28.07, "energy_J_m2": 0.984, "excess_volume_A": 0.25, "work_of_separation_J_m2": 2.79, "roomiest_hole_radius_A": 2.03, "roomiest_hole_radius_in_the_bulk_A": 1.79, "repeat_in_coincidence_cells": 1, "found_by": "A search of 1,750 trials on interatomic potentials, ranked by the learned PET-MAD, varied the grains' slide, the boundary's number of atoms and its repeat, at the crystal's composition. r²SCAN relaxed the lowest candidates, and this is the lowest of those that ended soundly, or the simplest that ties with it."}, "doubts": ["Some of these results are doubtful; see the notes after them."], "in_the_perfect_crystal": [{"defect": "Al on a site", "searched": {"PET-MAD": {"starts": 5, "forms": 1}, "r²SCAN": {"forms": 1}}, "forms": [{"form": "A", "Al": {"neighbours_A": {"Cu": [2.54, 2.54, 2.54, 2.54, 2.54, 2.54, 2.54, 2.55, 2.55, 2.55, 2.55, 2.55]}, "next_atom_beyond_those_A": 3.58, "Voronoi_volume_A3": 11.7, "from_the_nearest_Cu_site_A": 0.0, "Bader_charge_e": 1.75}, "over_the_lowest_form_eV": {"r²SCAN": 0.0}}], "lowest_form_over_the_lowest_state_of_Al_here_eV": {"r²SCAN": 0.0, "PBEsol": 0.0, "RPBE": 0.0}}, {"defect": "Al in place of Cu, with one Cu vacancy", "searched": {"PET-MAD": {"starts": 20, "forms": 8, "paths": 22}, "r²SCAN": {"forms": 8, "paths": 2, "further_tops_looked_at": 5}}, "forms": [{"form": "A", "Al": {"neighbours_A": {"Cu": [2.51, 2.51, 2.51, 2.51, 2.53, 2.53, 2.57, 2.57, 2.57, 2.57, 2.6]}, "next_atom_beyond_those_A": 3.49, "Voronoi_volume_A3": 12.6, "from_the_nearest_Cu_site_A": 0.07, "Bader_charge_e": 1.7}, "emptiest_Cu_site_before_it_was_emptied": {"neighbours_A": {"Cu": [2.53, 2.53, 2.53, 2.53, 2.53, 2.53, 2.53, 2.53, 2.53, 2.53, 2.53, 2.53]}, "next_atom_beyond_those_A": 3.58, "Voronoi_volume_A3": 11.4}, "nearest_atom_to_that_site_now_A": 2.46, "Al_to_that_A": 2.46, "over_the_lowest_form_eV": {"r²SCAN": 0.0}}, {"form": "B", "Al": {"neighbours_A": {"Cu": [2.54, 2.54, 2.54, 2.54, 2.54, 2.54, 2.54, 2.54, 2.55, 2.55, 2.55, 2.55]}, "next_atom_beyond_those_A": 3.58, "Voronoi_volume_A3": 11.6, "from_the_nearest_Cu_site_A": 0.02, "Bader_charge_e": 1.76}, "emptiest_Cu_site_before_it_was_emptied": {"neighbours_A": {"Cu": [2.53, 2.53, 2.53, 2.53, 2.53, 2.53, 2.53, 2.53, 2.53, 2.53, 2.53, 2.53]}, "next_atom_beyond_those_A": 3.58, "Voronoi_volume_A3": 11.4}, "nearest_atom_to_that_site_now_A": 2.49, "Al_to_that_A": 3.56, "over_the_lowest_form_eV": {"r²SCAN": 0.02}}], "lowest_form_over_the_lowest_state_of_Al_here_eV": {"r²SCAN": 1.13, "PBEsol": 1.2, "RPBE": 0.98}, "main_hops": [{"hop": 1, "between_forms": ["A", "A"], "atoms_that_move_A": [["Al", 2.38]], "Al_at_the_top": {"neighbours_A": {"Cu": [2.35, 2.35, 2.35, 2.35, 2.73, 2.73, 2.73, 2.73]}, "next_atom_beyond_those_A": 3.31, "Voronoi_volume_A3": 14.5, "Bader_charge_e": 1.72}, "top_over_its_two_ends_eV": {"r²SCAN": [0.68, 0.68]}, "top_over_the_lowest_form_eV": {"r²SCAN": 0.68}}, {"hop": 2, "between_forms": ["A", "B"], "atoms_that_move_A": [["Cu", 2.46]], "Cu_at_the_top": {"neighbours_A": {"Cu": [2.33, 2.34, 2.35, 2.35, 2.7, 2.72, 2.74], "Al": [2.7]}, "next_atom_beyond_those_A": 3.3, "Voronoi_volume_A3": 14.4, "Bader_charge_e": 0.02}, "top_over_its_two_ends_eV": {"r²SCAN": [0.76, 0.74]}, "top_over_the_lowest_form_eV": {"r²SCAN": 0.76}}], "lowest_route_in_any_direction": {"hops_in_a_repeat": 7, "repeat_A": 2.53, "highest_hop": 2, "migration_barrier_eV": {"r²SCAN": 0.76, "PBEsol": 0.78, "RPBE": 0.65}}}, {"defect": "Al as an interstitial, or on a site beside an interstitial Cu atom", "not_calculated": "The learned potential put this defect's forms, and any routes that it found, over 1 eV above another's."}], "at_the_boundary": [{"defect": "Al on a site", "searched": {"PET-MAD": {"starts": 28, "forms": 12}, "r²SCAN": {"forms": 2}}, "forms": [{"form": "A", "Al": {"height_A": 0.01, "neighbours_A": {"Cu": [2.59, 2.6, 2.65, 2.66, 2.67, 2.67, 2.85, 2.86, 2.89, 2.9, 2.9, 2.91, 2.96, 2.98]}, "next_atom_beyond_those_A": 3.6, "Voronoi_volume_A3": 14.7, "from_the_nearest_Cu_site_A": 0.01, "Bader_charge_e": 1.32}, "over_the_lowest_form_eV": {"r²SCAN": 0.0}}, {"form": "B", "Al": {"height_A": 0.0, "neighbours_A": {"Cu": [2.55, 2.56, 2.58, 2.58, 2.59, 2.59, 2.61, 2.62, 2.62, 2.62, 2.68, 2.69]}, "next_atom_beyond_those_A": 3.57, "Voronoi_volume_A3": 12.6, "from_the_nearest_Cu_site_A": 0.04, "Bader_charge_e": 1.54}, "over_the_lowest_form_eV": {"r²SCAN": 0.09}}], "lowest_form_over_the_lowest_state_of_Al_here_eV": {"r²SCAN": 0.0, "PBEsol": 0.0, "RPBE": 0.0}}, {"defect": "Al in place of Cu, with one Cu vacancy", "searched": {"PET-MAD": {"starts": 256, "forms": 231, "paths": 355}, "r²SCAN": {"forms": 22, "paths": 18, "further_tops_looked_at": 10}}, "forms": [{"form": "A", "Al": {"height_A": 0.0, "neighbours_A": {"Cu": [2.6, 2.6, 2.67, 2.67, 2.68, 2.68, 2.78, 2.78, 2.86, 2.87, 2.87, 2.87, 2.95, 2.96]}, "next_atom_beyond_those_A": 3.62, "Voronoi_volume_A3": 14.5, "from_the_nearest_Cu_site_A": 0.01, "Bader_charge_e": 1.35}, "emptiest_Cu_site_before_it_was_emptied": {"height_A": 0.0, "neighbours_A": {"Cu": [2.37, 2.37, 2.38, 2.38, 2.38, 2.38, 2.43, 2.43, 2.54, 2.54]}, "next_atom_beyond_those_A": 3.29, "Voronoi_volume_A3": 10.8}, "nearest_atom_to_that_site_now_A": 2.19, "Al_to_that_A": 3.66, "over_the_lowest_form_eV": {"r²SCAN": 0.0}}, {"form": "B", "Al": {"height_A": 0.0, "neighbours_A": {"Cu": [2.59, 2.6, 2.63, 2.64, 2.64, 2.65, 2.86, 2.86, 2.89, 2.89, 2.9, 2.9, 2.93, 2.94]}, "next_atom_beyond_those_A": 3.57, "Voronoi_volume_A3": 14.5, "from_the_nearest_Cu_site_A": 0.04, "Bader_charge_e": 1.36}, "emptiest_Cu_site_before_it_was_emptied": {"height_A": 0.0, "neighbours_A": {"Cu": [2.37, 2.37, 2.38, 2.38, 2.38, 2.38, 2.43, 2.43, 2.54, 2.54]}, "next_atom_beyond_those_A": 3.29, "Voronoi_volume_A3": 10.8}, "nearest_atom_to_that_site_now_A": 2.19, "Al_to_that_A": 4.09, "over_the_lowest_form_eV": {"r²SCAN": 0.06}}, {"form": "C", "Al": {"height_A": 1.62, "neighbours_A": {"Cu": [2.5, 2.5, 2.51, 2.51, 2.52, 2.52, 2.65, 2.66, 2.66, 2.68, 2.76]}, "next_atom_beyond_those_A": 3.29, "Voronoi_volume_A3": 13.0, "from_the_nearest_Cu_site_A": 0.23, "Bader_charge_e": 1.6}, "emptiest_Cu_site_before_it_was_emptied": {"height_A": 0.0, "neighbours_A": {"Cu": [2.37, 2.37, 2.38, 2.38, 2.38, 2.38, 2.43, 2.43, 2.54, 2.54]}, "next_atom_beyond_those_A": 3.29, "Voronoi_volume_A3": 10.8}, "nearest_atom_to_that_site_now_A": 2.18, "Al_to_that_A": 2.18, "over_the_lowest_form_eV": {"r²SCAN": 0.15}}, {"form": "D", "Al": {"height_A": 0.0, "neighbours_A": {"Cu": [2.38, 2.38, 2.4, 2.4, 2.4, 2.4, 2.45, 2.45, 2.53, 2.53]}, "next_atom_beyond_those_A": 3.25, "Voronoi_volume_A3": 10.9, "from_the_nearest_Cu_site_A": 0.03, "Bader_charge_e": 1.83}, "emptiest_Cu_site_before_it_was_emptied": {"height_A": 0.0, "neighbours_A": {"Cu": [2.37, 2.37, 2.38, 2.38, 2.38, 2.38, 2.43, 2.43, 2.54, 2.54]}, "next_atom_beyond_those_A": 3.29, "Voronoi_volume_A3": 10.8}, "nearest_atom_to_that_site_now_A": 2.16, "Al_to_that_A": 3.57, "over_the_lowest_form_eV": {"r²SCAN": 0.38}}, {"form": "E", "Al": {"height_A": 1.44, "neighbours_A": {"Cu": [2.36, 2.39, 2.48, 2.48, 2.51, 2.54, 2.56, 2.61, 2.65, 2.68, 2.88]}, "next_atom_beyond_those_A": 3.44, "Voronoi_volume_A3": 12.7, "from_the_nearest_Cu_site_A": 0.1, "Bader_charge_e": 1.76}, "emptiest_Cu_site_before_it_was_emptied": {"height_A": 1.15, "neighbours_A": {"Cu": [2.31, 2.37, 2.43, 2.43, 2.43, 2.48, 2.55, 2.55, 2.65, 2.65]}, "next_atom_beyond_those_A": 3.39, "Voronoi_volume_A3": 11.9}, "nearest_atom_to_that_site_now_A": 1.96, "Al_to_that_A": 2.53, "over_the_lowest_form_eV": {"r²SCAN": 0.44}}, {"form": "F", "Al": {"height_A": 1.13, "neighbours_A": {"Cu": [2.31, 2.38, 2.41, 2.42, 2.46, 2.48, 2.58, 2.64, 2.64]}, "next_atom_beyond_those_A": 3.4, "Voronoi_volume_A3": 12.7, "from_the_nearest_Cu_site_A": 0.08, "Bader_charge_e": 1.68}, "emptiest_Cu_site_before_it_was_emptied": {"height_A": 1.53, "neighbours_A": {"Cu": [2.38, 2.38, 2.48, 2.48, 2.48, 2.52, 2.55, 2.55, 2.59, 2.59, 2.65]}, "next_atom_beyond_those_A": 3.06, "Voronoi_volume_A3": 11.8}, "nearest_atom_to_that_site_now_A": 1.99, "Al_to_that_A": 2.54, "over_the_lowest_form_eV": {"r²SCAN": 0.6}}, {"form": "G", "Al": {"height_A": 0.3, "neighbours_A": {"Cu": [2.41, 2.42, 2.46, 2.46, 2.47, 2.49, 2.52, 2.58, 2.6, 2.68, 2.88]}, "next_atom_beyond_those_A": 3.3, "Voronoi_volume_A3": 12.3, "from_the_nearest_Cu_site_A": 0.4, "Bader_charge_e": 1.75}, "emptiest_Cu_site_before_it_was_emptied": {"height_A": 1.53, "neighbours_A": {"Cu": [2.38, 2.38, 2.48, 2.48, 2.48, 2.52, 2.55, 2.55, 2.59, 2.59, 2.65]}, "next_atom_beyond_those_A": 3.06, "Voronoi_volume_A3": 11.8}, "nearest_atom_to_that_site_now_A": 1.58, "Al_to_that_A": 2.0, "host_atoms_well_off_their_sites": 2, "over_the_lowest_form_eV": {"r²SCAN": 0.64}}], "lowest_form_over_the_lowest_state_of_Al_here_eV": {"r²SCAN": 0.38, "PBEsol": 0.42, "RPBE": 0.32}, "main_hops": [{"hop": 1, "between_forms": ["one that isn't listed", "F"], "atoms_that_move_A": [["Cu", 1.94]], "Cu_at_the_top": {"height_A": 0.49, "neighbours_A": {"Cu": [2.36, 2.38, 2.48, 2.55, 2.57, 2.61, 2.73, 2.81], "Al": [2.39]}, "next_atom_beyond_those_A": 3.01, "Voronoi_volume_A3": 13.8, "Bader_charge_e": -0.18}, "top_over_the_lowest_form_eV": {"r²SCAN": 0.67}}, {"hop": 2, "between_forms": ["one that isn't listed", "one that isn't listed"], "atoms_that_move_A": [["Cu", 1.87]], "Cu_at_the_top": {"height_A": 0.46, "neighbours_A": {"Cu": [2.34, 2.36, 2.48, 2.51, 2.55, 2.67, 2.74, 2.77, 2.89], "Al": [2.38]}, "next_atom_beyond_those_A": 3.18, "Voronoi_volume_A3": 13.6, "Bader_charge_e": -0.22}, "top_over_the_lowest_form_eV": {"r²SCAN": 0.68}}, {"hop": 3, "between_forms": ["one that isn't listed", "one that isn't listed"], "atoms_that_move_A": [["Cu", 2.17]], "Cu_at_the_top": {"height_A": 0.58, "neighbours_A": {"Cu": [2.29, 2.29, 2.31, 2.5, 2.53, 2.57], "Al": [2.52]}, "next_atom_beyond_those_A": 3.09, "Voronoi_volume_A3": 13.4, "Bader_charge_e": -0.19}, "top_over_the_lowest_form_eV": {"r²SCAN": 0.71}}, {"hop": 4, "between_forms": ["E", "F"], "atoms_that_move_A": [["Al", 2.52]], "Al_at_the_top": {"height_A": 1.04, "neighbours_A": {"Cu": [2.31, 2.34, 2.35, 2.49, 2.53, 2.59, 2.65]}, "next_atom_beyond_those_A": 2.94, "Voronoi_volume_A3": 13.5, "Bader_charge_e": 1.67}, "top_over_its_two_ends_eV": {"r²SCAN": [0.3, 0.13]}, "top_over_the_lowest_form_eV": {"r²SCAN": 0.74}}, {"hop": 5, "between_forms": ["G", "C"], "atoms_that_move_A": [["Cu", 2.06], ["Al", 1.96], ["Cu", 1.54], ["Cu", 1.52]], "Al_at_the_top": {"height_A": 0.27, "neighbours_A": {"Cu": [2.35, 2.4, 2.43, 2.46, 2.53, 2.53, 2.55, 2.58, 2.59, 2.71]}, "next_atom_beyond_those_A": 3.1, "Voronoi_volume_A3": 12.1, "Bader_charge_e": 1.66}, "top_over_its_two_ends_eV": {"r²SCAN": [0.22, 0.72]}, "top_over_the_lowest_form_eV": {"r²SCAN": 0.86}}, {"hop": 6, "between_forms": ["G", "D"], "atoms_that_move_A": [["Cu", 2.19], ["Cu", 2.19], ["Cu", 1.59], ["Cu", 1.54]], "Cu_at_the_top": {"height_A": 1.93, "neighbours_A": {"Cu": [2.38, 2.41, 2.5, 2.51, 2.52, 2.59, 2.62, 2.69]}, "next_atom_beyond_those_A": 3.06, "Voronoi_volume_A3": 14.0, "Bader_charge_e": 0.04}, "top_over_its_two_ends_eV": {"r²SCAN": [0.38, 0.64]}, "top_over_the_lowest_form_eV": {"r²SCAN": 1.02}}], "lowest_route_along_[001]": {"hops_in_a_repeat": 10, "repeat_A": {"[001]": 3.58, "[1-40]": 0.0}, "highest_hop": 4, "migration_barrier_eV": {"r²SCAN": 0.74, "PBEsol": 0.74, "RPBE": 0.56}}, "lowest_route_along_[1-40]": {"hops_in_a_repeat": 17, "repeat_A": {"[001]": 1.79, "[1-40]": 7.37}, "highest_hop": 6, "migration_barrier_eV": {"r²SCAN": 1.02, "PBEsol": 1.1, "RPBE": 0.78}}}, {"defect": "Al as an interstitial, or on a site beside an interstitial Cu atom", "searched": {"PET-MAD": {"starts": 160, "forms": 110, "paths": 867}, "r²SCAN": {"forms": 21, "paths": 12, "further_tops_looked_at": 35}}, "forms": [{"form": "A", "Al": {"height_A": 0.01, "neighbours_A": {"Cu": [2.52, 2.6, 2.61, 2.61, 2.64, 2.66, 2.83, 2.83, 2.84, 2.86, 2.96, 2.96, 3.04, 3.08]}, "next_atom_beyond_those_A": 3.37, "Voronoi_volume_A3": 14.4, "from_the_nearest_Cu_site_A": 0.12, "Bader_charge_e": 1.39}, "Cu_atom_farthest_off_a_site": {"height_A": 0.06, "neighbours_A": {"Cu": [2.3, 2.33, 2.35, 2.35, 2.36, 2.36, 2.36, 2.51, 2.53, 2.66, 2.8]}, "next_atom_beyond_those_A": 3.62, "Voronoi_volume_A3": 10.4, "from_the_nearest_Cu_site_A": 1.83}, "Al_to_that_A": 4.16, "host_atoms_well_off_their_sites": 1, "over_the_lowest_form_eV": {"r²SCAN": 0.0}}, {"form": "B", "Al": {"height_A": 0.02, "neighbours_A": {"Cu": [2.3, 2.44, 2.45, 2.6, 2.62, 2.85, 2.85, 2.89, 2.89]}, "next_atom_beyond_those_A": 3.01, "Voronoi_volume_A3": 13.8, "from_the_nearest_Cu_site_A": 0.41, "Bader_charge_e": 1.6}, "Cu_atom_farthest_off_a_site": {"height_A": 0.01, "neighbours_A": {"Al": [2.3], "Cu": [2.32, 2.33, 2.36, 2.36, 2.36, 2.36, 2.48, 2.48, 2.73, 2.75]}, "next_atom_beyond_those_A": 3.56, "Voronoi_volume_A3": 10.3, "from_the_nearest_Cu_site_A": 1.89}, "Al_to_that_A": 2.3, "host_atoms_well_off_their_sites": 1, "over_the_lowest_form_eV": {"r²SCAN": 0.08}}, {"form": "C", "Al": {"height_A": 0.01, "neighbours_A": {"Cu": [2.46, 2.54, 2.56, 2.57, 2.58, 2.59, 2.59, 2.62, 2.62, 2.65, 2.66, 2.74]}, "next_atom_beyond_those_A": 3.5, "Voronoi_volume_A3": 12.5, "from_the_nearest_Cu_site_A": 0.09, "Bader_charge_e": 1.59}, "Cu_atom_farthest_off_a_site": {"height_A": 0.11, "neighbours_A": {"Cu": [2.29, 2.32, 2.35, 2.35, 2.37, 2.37, 2.37, 2.51, 2.52, 2.61, 2.87]}, "next_atom_beyond_those_A": 3.63, "Voronoi_volume_A3": 10.4, "from_the_nearest_Cu_site_A": 1.83}, "Al_to_that_A": 4.16, "host_atoms_well_off_their_sites": 1, "over_the_lowest_form_eV": {"r²SCAN": 0.1}}, {"form": "D", "Al": {"height_A": 1.12, "neighbours_A": {"Cu": [2.36, 2.38, 2.38, 2.4, 2.47, 2.49, 2.59, 2.6, 2.6]}, "next_atom_beyond_those_A": 2.98, "Voronoi_volume_A3": 12.3, "from_the_nearest_Cu_site_A": 0.33, "Bader_charge_e": 1.78}, "Cu_atom_farthest_off_a_site": {"height_A": 0.06, "neighbours_A": {"Cu": [2.3, 2.33, 2.35, 2.36, 2.36, 2.37, 2.52, 2.52, 2.65, 2.81], "Al": [2.4]}, "next_atom_beyond_those_A": 3.62, "Voronoi_volume_A3": 10.5, "from_the_nearest_Cu_site_A": 1.83}, "Al_to_that_A": 2.4, "host_atoms_well_off_their_sites": 1, "over_the_lowest_form_eV": {"r²SCAN": 0.22}}, {"form": "E", "Al": {"height_A": 1.68, "neighbours_A": {"Cu": [2.36, 2.39, 2.45, 2.45, 2.47, 2.47, 2.49, 2.5, 2.52, 2.63, 2.83, 2.83]}, "next_atom_beyond_those_A": 3.35, "Voronoi_volume_A3": 11.2, "from_the_nearest_Cu_site_A": 0.18, "Bader_charge_e": 1.88}, "Cu_atom_farthest_off_a_site": {"height_A": 0.01, "neighbours_A": {"Cu": [2.29, 2.35, 2.36, 2.36, 2.36, 2.36, 2.54, 2.55, 2.71, 2.74], "Al": [2.36]}, "next_atom_beyond_those_A": 3.65, "Voronoi_volume_A3": 10.5, "from_the_nearest_Cu_site_A": 1.81}, "Al_to_that_A": 2.36, "host_atoms_well_off_their_sites": 1, "over_the_lowest_form_eV": {"r²SCAN": 0.3}}, {"form": "F", "Al": {"height_A": 0.03, "neighbours_A": {"Cu": [2.32, 2.37, 2.37, 2.37, 2.38, 2.38, 2.38, 2.52, 2.52, 2.69, 2.75]}, "next_atom_beyond_those_A": 3.63, "Voronoi_volume_A3": 10.6, "from_the_nearest_Cu_site_A": 1.82, "Bader_charge_e": 1.87}, "over_the_lowest_form_eV": {"r²SCAN": 0.39}}], "lowest_form_over_the_lowest_state_of_Al_here_eV": {"r²SCAN": 0.29, "PBEsol": 0.3, "RPBE": 0.26}, "main_hops": [{"hop": 1, "between_forms": ["F", "D"], "atoms_that_move_A": [["Cu", 1.91], ["Al", 1.85]], "Al_at_the_top": {"height_A": 0.37, "neighbours_A": {"Cu": [2.34, 2.35, 2.37, 2.39, 2.45, 2.48, 2.49, 2.52, 2.54, 2.75]}, "next_atom_beyond_those_A": 3.17, "Voronoi_volume_A3": 11.5, "Bader_charge_e": 1.84}, "top_over_its_two_ends_eV": {"r²SCAN": [0.05, 0.21]}, "top_over_the_lowest_form_eV": {"r²SCAN": 0.44}}, {"hop": 2, "between_forms": ["one that isn't listed", "one that isn't listed"], "atoms_that_move_A": [["Cu", 2.08], ["Cu", 2.05], ["Cu", 1.03], ["Cu", 0.84]], "Cu_at_the_top": {"height_A": 0.58, "neighbours_A": {"Cu": [2.34, 2.35, 2.36, 2.43, 2.45, 2.61, 2.63, 2.7, 2.76], "Al": [2.35]}, "next_atom_beyond_those_A": 3.08, "Voronoi_volume_A3": 11.8, "Bader_charge_e": -0.3}, "top_over_the_lowest_form_eV": {"r²SCAN": 0.44}}, {"hop": 3, "between_forms": ["one that isn't listed", "one that isn't listed"], "atoms_that_move_A": [["Cu", 2.41], ["Cu", 2.19], ["Cu", 2.14], ["Cu", 0.94]], "Cu_at_the_top": {"height_A": 1.9, "neighbours_A": {"Cu": [2.26, 2.28, 2.33, 2.36, 2.5, 2.51, 2.53, 2.73, 2.8], "Al": [2.87]}, "next_atom_beyond_those_A": 3.21, "Voronoi_volume_A3": 12.0, "Bader_charge_e": -0.04}, "top_over_the_lowest_form_eV": {"r²SCAN": 1.25}}, {"hop": 4, "between_forms": ["C", "E"], "atoms_that_move_A": [["Al", 2.63], ["Cu", 2.41], ["Cu", 2.18], ["Cu", 1.91]], "Al_at_the_top": {"height_A": 0.97, "neighbours_A": {"Cu": [2.33, 2.37, 2.38, 2.39, 2.53, 2.58, 2.58, 2.62, 2.66, 2.68]}, "next_atom_beyond_those_A": 3.18, "Voronoi_volume_A3": 12.3, "Bader_charge_e": 1.79}, "top_over_its_two_ends_eV": {"r²SCAN": [1.22, 1.02]}, "top_over_the_lowest_form_eV": {"r²SCAN": 1.32}}], "lowest_route_along_[001]": {"hops_in_a_repeat": 6, "repeat_A": {"[001]": 3.58, "[1-40]": 0.0}, "highest_hop": 2, "migration_barrier_eV": {"r²SCAN": 0.44, "PBEsol": 0.48, "RPBE": 0.28}}, "lowest_route_along_[1-40]": {"highest_hop": 4, "migration_barrier_eV": {"r²SCAN": 1.32, "PBEsol": 1.38, "RPBE": 1.06}}}], "result": {"in the perfect crystal": {"carried_in_r²SCAN_by": "Al in place of Cu, with one Cu vacancy", "activation_energy_eV": {"r²SCAN": 1.88, "PBEsol": 1.98, "RPBE": 1.63}}, "along [001]": {"carried_in_r²SCAN_by": "Al as an interstitial, or on a site beside an interstitial Cu atom", "activation_energy_eV": {"r²SCAN": 0.73, "PBEsol": 0.77, "RPBE": 0.54}}, "along [1-40]": {"carried_in_r²SCAN_by": "Al in place of Cu, with one Cu vacancy", "activation_energy_eV": {"r²SCAN": 1.4, "PBEsol": 1.51, "RPBE": 1.1}}, "segregation_energy_eV_negative_if_bound": {"r²SCAN": -0.16, "PBEsol": -0.23, "RPBE": -0.06}, "easiest_top_over_the_lowest_state_in_the_perfect_crystal_eV": {"r²SCAN": 0.58, "PBEsol": 0.55, "RPBE": 0.48}, "easiest_direction_less_the_perfect_crystal_eV": {"r²SCAN": -1.15, "PBEsol": -1.21, "RPBE": -1.09}, "agreement": "The methods agree on the sign. In r²SCAN, PBEsol and RPBE the activation energy is lower along the boundary. They span 0.12 eV, or 10% of the largest.", "with_the_segregation_energy_counted": {"about": "That difference plus the segregation energy is the change in the activation energy of the flux of Al, while it's dilute and in equilibrium with the perfect crystal. A strongly bound one soon fills its sites, and then gains less.", "easiest_direction_less_the_perfect_crystal_eV": {"r²SCAN": -1.31, "PBEsol": -1.44, "RPBE": -1.16}, "agreement": "The methods agree on the sign. In r²SCAN, PBEsol and RPBE that flux has a lower activation energy along the boundary. They span 0.28 eV, or 19% of the largest."}, "log10_rates": {"about": "The common logarithm of (kT/h) exp(−E/kT), per second, with that activation energy as E. The prefactor is assumed, and entropies and correlation are left out, so it may be off by a few powers of ten.", "at_100_C": {"easiest direction": {"r²SCAN": 3.0, "PBEsol": 2.5, "RPBE": 5.6, "spread": 3.1}, "perfect crystal": {"r²SCAN": -12.5, "PBEsol": -13.9, "RPBE": -9.1, "spread": 4.8}}, "at_400_C": {"easiest direction": {"r²SCAN": 7.7, "PBEsol": 7.4, "RPBE": 9.1, "spread": 1.7}, "perfect crystal": {"r²SCAN": -0.9, "PBEsol": -1.7, "RPBE": 0.9, "spread": 2.6}}}}, "structures": {"of": "Al as an interstitial, or on a site beside an interstitial Cu atom, at the boundary, relaxed in r²SCAN", "cell_A": [[5.3635, -7.3714, 0.0], [5.3635, 7.3714, 0.0], [0.0, 0.0, 23.923]], "boundary_at_z_A": 11.96, "symbols": "Cu Cu Cu Cu Cu Cu Cu Cu Cu Cu Cu Cu Cu Cu Cu Cu Cu Cu Cu Cu Cu Cu Cu Cu Cu Cu Cu Cu Cu Cu Cu Cu Cu Cu Cu Cu Cu Cu Cu Cu Cu Cu Cu Cu Cu Cu Cu Cu Cu Cu Cu Cu Cu Cu Cu Cu Cu Cu Cu Cu Cu Cu Cu Cu Cu Cu Cu Cu Cu Cu Cu Cu Cu Cu Cu Cu Cu Cu Cu Cu Cu Cu Cu Cu Cu Cu Cu Cu Cu Cu Cu Cu Cu Cu Cu Cu Cu Cu Cu Cu Cu Cu Cu Cu Cu Cu Cu Cu Cu Cu Cu Cu Cu Cu Cu Cu Cu Cu Cu Cu Cu Cu Cu Cu Cu Cu Cu Cu Cu Cu Cu Cu Cu Cu Cu Cu Cu Cu Cu Cu Cu Cu Cu Cu Cu Cu Cu Cu Cu Cu Cu Cu Cu Cu Cu Cu Cu Cu Cu Cu Cu Cu Al", "lowest_form_A": [[1.79, 3.15, 0.0], [0.0, 5.0, 0.0], [1.79, 6.81, 0.0], [0.0, 1.58, 1.15], [0.0, 7.17, 1.53], [1.79, 5.32, 1.85], [1.79, 5.32, 22.07], [0.0, 7.17, 22.39], [0.0, 1.58, 22.77], [5.36, 3.15, 0.0], [3.58, 5.0, 0.0], [5.36, 6.81, 0.0], [3.58, 1.58, 1.15], [3.58, 7.17, 1.53], [5.36, 5.32, 1.85], [5.36, 5.32, 22.07], [3.58, 7.17, 22.39], [3.58, 1.58, 22.77], [8.94, 3.15, 0.0], [7.15, 5.0, 0.0], [8.94, 6.81, 0.0], [7.15, 1.58, 1.15], [7.15, 7.17, 1.53], [8.94, 5.32, 1.85], [8.94, 5.32, 22.07], [7.15, 7.17, 22.39], [7.15, 1.58, 22.77], [0.0, 3.71, 2.19], [1.79, 2.01, 2.73], [0.0, 0.19, 3.2], [-0.0, 5.82, 3.6], [1.79, 4.13, 4.01], [-0.0, 2.41, 4.42], [1.79, 0.65, 4.89], [1.79, 6.28, 5.32], [-0.02, 4.55, 5.75], [1.79, 2.83, 6.13], [-0.0, 1.1, 6.58], [0.01, 6.73, 7.02], [1.8, 4.95, 7.44], [-0.0, 3.24, 7.9], [1.79, 1.58, 8.26], [1.79, 7.19, 8.7], [0.08, 5.37, 9.11], [1.78, 3.64, 9.76], [-0.0, 2.02, 10.08], [1.8, 0.33, 10.26], [1.77, 5.82, 10.8], [0.11, 4.14, 11.98], [5.28, 2.29, 11.96], [0.05, 0.49, 11.95], [1.78, 2.29, 11.96], [1.79, 0.26, 13.64], [0.01, 1.99, 13.85], [1.78, 3.63, 14.17], [0.06, 5.34, 14.8], [1.79, 7.15, 15.22], [1.79, 1.55, 15.65], [-0.0, 3.22, 16.02], [1.79, 4.92, 16.47], [0.0, 6.7, 16.91], [0.0, 1.07, 17.35], [1.79, 2.81, 17.79], [-0.01, 4.53, 18.17], [1.79, 6.26, 18.6], [1.79, 0.63, 19.04], [-0.0, 2.39, 19.51], [1.79, 4.12, 19.92], [-0.0, 5.81, 20.32], [0.0, 0.18, 20.72], [1.79, 2.0, 21.19], [0.0, 3.71, 21.74], [3.58, 3.71, 2.19], [5.36, 2.01, 2.72], [3.57, 0.19, 3.2], [3.58, 5.82, 3.6], [5.37, 4.12, 4.01], [3.58, 2.41, 4.42], [5.37, 0.66, 4.87], [5.38, 6.27, 5.34], [3.6, 4.55, 5.75], [5.38, 2.83, 6.16], [3.59, 1.1, 6.58], [3.57, 6.73, 7.02], [5.38, 4.97, 7.53], [3.59, 3.24, 7.9], [5.38, 1.56, 8.32], [5.34, 7.17, 8.72], [3.5, 5.36, 9.13], [5.36, 3.65, 9.74], [3.58, 2.04, 10.09], [5.4, 0.24, 10.4], [7.18, 6.05, 11.9], [5.14, 5.76, 10.76], [7.16, 0.59, 11.97], [3.55, 0.49, 11.95], [5.2, 5.73, 13.15], [5.38, 0.2, 13.52], [3.57, 2.0, 13.84], [5.36, 3.6, 14.19], [3.52, 5.33, 14.77], [5.35, 7.14, 15.2], [5.37, 1.52, 15.62], [3.58, 3.22, 16.03], [5.38, 4.94, 16.39], [3.58, 6.69, 16.9], [3.58, 1.07, 17.35], [5.37, 2.81, 17.76], [3.59, 4.53, 18.17], [5.38, 6.25, 18.58], [5.37, 0.64, 19.05], [3.58, 2.39, 19.51], [5.37, 4.11, 19.92], [3.58, 5.81, 20.32], [3.57, 0.18, 20.73], [5.36, 2.0, 21.2], [3.58, 3.71, 21.74], [7.15, 3.71, 2.18], [8.94, 2.01, 2.72], [7.15, 0.19, 3.19], [7.15, 5.82, 3.6], [8.93, 4.12, 4.01], [7.15, 2.41, 4.41], [8.94, 0.66, 4.87], [8.93, 6.27, 5.34], [7.15, 4.55, 5.77], [8.93, 2.83, 6.16], [7.16, 1.11, 6.58], [7.16, 6.72, 7.08], [8.93, 4.97, 7.52], [7.16, 3.28, 7.94], [8.93, 1.56, 8.32], [8.98, 7.18, 8.72], [7.17, 5.38, 9.32], [8.98, 3.65, 9.74], [7.17, 2.06, 10.11], [8.92, 0.23, 10.4], [9.22, 5.75, 10.77], [7.19, 3.76, 12.17], [9.07, 2.28, 11.97], [7.13, -1.57, 13.13], [9.15, 5.72, 13.14], [8.94, 0.19, 13.52], [7.17, 1.97, 13.89], [8.97, 3.6, 14.19], [7.17, 5.33, 14.61], [8.97, 7.14, 15.2], [8.95, 1.51, 15.62], [7.16, 3.24, 16.0], [8.93, 4.94, 16.41], [7.16, 6.69, 16.85], [7.16, 1.08, 17.34], [8.94, 2.81, 17.76], [7.15, 4.53, 18.16], [8.93, 6.26, 18.59], [8.94, 0.64, 19.05], [7.15, 2.39, 19.51], [8.94, 4.11, 19.91], [7.15, 5.81, 20.32], [7.15, 0.18, 20.73], [8.94, 2.0, 21.2], [7.15, 3.71, 21.74], [3.48, 4.16, 11.97]], "top_of_the_easiest_route_A": [[1.79, 3.15, 0.0], [0.0, 5.0, 0.0], [1.79, 6.81, 0.0], [0.0, 1.58, 1.15], [0.0, 7.17, 1.53], [1.79, 5.32, 1.85], [1.79, 5.32, 22.07], [0.0, 7.17, 22.39], [0.0, 1.58, 22.77], [5.36, 3.15, 0.0], [3.58, 5.0, 0.0], [5.36, 6.81, 0.0], [3.58, 1.58, 1.15], [3.58, 7.17, 1.53], [5.36, 5.32, 1.85], [5.36, 5.32, 22.07], [3.58, 7.17, 22.39], [3.58, 1.58, 22.77], [8.94, 3.15, 0.0], [7.15, 5.0, 0.0], [8.94, 6.81, 0.0], [7.15, 1.58, 1.15], [7.15, 7.17, 1.53], [8.94, 5.32, 1.85], [8.94, 5.32, 22.07], [7.15, 7.17, 22.39], [7.15, 1.58, 22.77], [0.0, 3.72, 2.18], [1.79, 2.04, 2.71], [-0.0, 0.22, 3.19], [0.0, 5.85, 3.61], [1.79, 4.16, 4.01], [0.01, 2.45, 4.41], [1.79, 0.71, 4.86], [1.79, 6.33, 5.34], [0.01, 4.61, 5.77], [1.79, 2.9, 6.17], [0.02, 1.19, 6.57], [0.0, 6.82, 7.03], [1.79, 5.06, 7.52], [0.03, 3.35, 7.96], [1.79, 1.69, 8.37], [1.8, 7.24, 8.81], [-0.05, 5.52, 9.1], [1.79, 4.04, 9.99], [-0.03, 3.81, 12.46], [1.79, 0.3, 10.42], [3.06, 5.82, 11.32], [0.45, 5.83, 11.38], [1.8, 2.24, 12.08], [-0.04, 0.56, 11.98], [1.8, 7.83, 11.84], [1.8, 0.06, 13.47], [-0.03, 1.84, 13.95], [1.8, 3.45, 14.33], [-0.04, 5.22, 14.79], [1.8, 7.06, 15.26], [1.8, 1.38, 15.64], [-0.02, 3.12, 16.07], [1.8, 4.86, 16.45], [-0.01, 6.62, 16.91], [0.01, 0.99, 17.35], [1.8, 2.74, 17.77], [-0.0, 4.47, 18.18], [1.79, 6.2, 18.6], [1.79, 0.59, 19.05], [0.01, 2.35, 19.51], [1.79, 4.08, 19.92], [0.0, 5.78, 20.33], [0.0, 0.16, 20.73], [1.79, 1.98, 21.2], [0.0, 3.7, 21.74], [3.58, 3.72, 2.18], [5.36, 2.03, 2.72], [3.58, 0.22, 3.19], [3.57, 5.85, 3.61], [5.36, 4.16, 4.01], [3.57, 2.45, 4.41], [5.36, 0.71, 4.87], [5.36, 6.33, 5.32], [3.57, 4.61, 5.77], [5.36, 2.89, 6.14], [3.56, 1.19, 6.57], [3.58, 6.83, 7.02], [5.38, 5.02, 7.46], [3.55, 3.35, 7.95], [5.34, 1.68, 8.26], [5.42, 7.29, 8.68], [3.65, 5.52, 9.07], [5.34, 3.71, 9.77], [3.48, 2.21, 10.18], [5.28, 0.47, 10.28], [5.45, 5.88, 10.73], [3.64, 3.84, 12.46], [5.47, 2.31, 12.0], [3.63, 0.55, 11.97], [5.32, 5.68, 13.06], [5.41, 0.07, 13.51], [3.63, 1.85, 13.94], [5.43, 3.54, 14.23], [3.64, 5.23, 14.8], [5.37, 7.03, 15.19], [5.39, 1.41, 15.63], [3.61, 3.12, 16.06], [5.41, 4.86, 16.46], [3.6, 6.62, 16.91], [3.59, 0.99, 17.35], [5.38, 2.73, 17.79], [3.59, 4.47, 18.18], [5.38, 6.2, 18.61], [5.36, 0.58, 19.06], [3.58, 2.35, 19.51], [5.36, 4.07, 19.92], [3.58, 5.78, 20.33], [3.57, 0.16, 20.74], [5.36, 1.98, 21.2], [3.57, 3.7, 21.74], [7.15, 3.72, 2.18], [8.94, 2.03, 2.71], [7.15, 0.22, 3.2], [7.15, 5.85, 3.6], [8.95, 4.16, 4.01], [7.15, 2.44, 4.42], [8.94, 0.71, 4.86], [8.94, 6.33, 5.33], [7.16, 4.6, 5.74], [8.95, 2.89, 6.14], [7.16, 1.16, 6.59], [7.16, 6.8, 7.01], [8.93, 5.03, 7.48], [7.16, 3.32, 7.9], [8.97, 1.67, 8.27], [8.89, 7.29, 8.69], [7.14, 5.42, 9.14], [8.97, 3.71, 9.77], [7.16, 2.13, 10.08], [9.04, 0.47, 10.28], [8.84, 5.87, 10.73], [7.15, 4.23, 11.89], [8.84, 2.31, 12.0], [0.11, 2.22, 10.19], [9.0, 5.67, 13.06], [8.9, 0.07, 13.51], [7.16, 1.87, 13.85], [8.9, 3.53, 14.24], [7.16, 5.26, 14.68], [8.95, 7.03, 15.18], [8.92, 1.41, 15.64], [7.16, 3.13, 16.03], [8.91, 4.86, 16.46], [7.16, 6.61, 16.9], [7.16, 1.0, 17.38], [8.94, 2.73, 17.79], [7.16, 4.46, 18.2], [8.94, 6.2, 18.61], [8.95, 0.59, 19.06], [7.15, 2.35, 19.52], [8.95, 4.07, 19.93], [7.15, 5.78, 20.33], [7.15, 0.16, 20.73], [8.94, 1.98, 21.2], [7.15, 3.7, 21.74], [7.17, -1.77, 13.28]]}, "notes_on_the_results": {"doubts": ["For Al in place of Cu, with one Cu vacancy, at the boundary: its highest hop along [1-40] moves 4 atoms at once, by 7.5 Å in all, in a cell only 9.1 Å wide, so its barrier may depend on that width.", "For Al as an interstitial, or on a site beside an interstitial Cu atom, at the boundary: its highest hop along [1-40] moves 4 atoms at once, by 9.1 Å in all, in a cell only 9.1 Å wide, so its barrier may depend on that width."]}, "run_times": ["search for forms and paths on the learned potential PET-MAD, 24 runs (107 to 163 atoms): 2 to 5,005 s each on 8 vCPUs (AMD EPYC, Intel Xeon).", "search for forms and paths on the learned potential PET-MAD, 2 runs (161 to 163 atoms): 3,267 to 6,497 s each on 16 vCPUs (AMD EPYC, Intel Xeon).", "r²SCAN relaxations of forms, paths and saddles in the DFT code, 65 runs (161 to 163 atoms): 94 to 1,143 s each on 16 vCPUs (AMD EPYC, Intel Xeon).", "r²SCAN single point, with a search for lower electronic states, in the DFT code, 29 runs (107 to 163 atoms): 30 to 65 s each on one H200.", "PBEsol stresses of the perfect crystal, for its lattice, in the DFT code (1 atoms): 4 s on 16 vCPUs (AMD EPYC).", "PBEsol single point, with a search for lower electronic states, in the DFT code, 10 runs (161 to 163 atoms): 23 to 26 s each on one H200.", "RPBE stresses of the perfect crystal, for its lattice, in the DFT code (1 atoms): 5 s on 16 vCPUs (AMD EPYC).", "RPBE single point, with a search for lower electronic states, in the DFT code, 9 runs (161 to 163 atoms): 24 to 32 s each on one H200.", "r²SCAN single point, with a search for lower electronic states, in the DFT code, 2 runs (107 to 161 atoms): 43 to 56 s each on one H100.", "PBEsol single point, with a search for lower electronic states, in the DFT code (161 atoms): 29 s on one H100.", "RPBE single point, with a search for lower electronic states, in the DFT code, 2 runs (163 atoms): 26 to 30 s each on one H100.", "r²SCAN relaxations of forms, paths and saddles in the DFT code, 8 runs (107 to 108 atoms): 97 to 443 s each on 8 vCPUs (AMD EPYC).", "PBEsol single point, with a search for lower electronic states, in the DFT code, 5 runs (107 to 108 atoms): 311 to 351 s each on 8 vCPUs (AMD EPYC).", "RPBE single point, with a search for lower electronic states, in the DFT code, 5 runs (107 to 108 atoms): 339 to 349 s each on 8 vCPUs (AMD EPYC).", "r²SCAN single point, with a search for lower electronic states, in the DFT code (108 atoms): 371 s on 16 vCPUs (AMD EPYC)."]}